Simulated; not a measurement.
{"property": "how strain changes a point defect's energies", "host": "silicon", "formula": "Si", "defect": "an interstitial Pd", "symbol": "Pd_i", "method": "Plane-wave PAW DFT in our DFT code, in a supercell of 256 sites with one k-point away from Γ, Gaussian smearing of 0.01 eV and no symmetry, at 0 K and without vibrations, dispersion or spin–orbit coupling. Each charge starts from its own lowest site, structure and spin, which a search of many sites, rebonded shapes and random moves had found in r²SCAN and HSE06, without strain. HSE06 relaxed the atoms to 0.005 eV/Å without strain, and to 0.01 at each strain of the series. DD-r²SCAN and r²SCAN each moved the atoms again, without strain. Each method has its own lattice and elastic constants, and its cutoff's middle is 390 eV in HSE06, 450 eV in DD-r²SCAN and 450 eV in r²SCAN. DD-r²SCAN is a dielectric-dependent global hybrid on r²SCAN, whose 8.5% of exact exchange is the inverse of r²SCAN's optical permittivity. G₀W₀ gives only the slope of the host's gap, on r²SCAN's orbitals and lattice and among 6×6×6 k-points, and warned that its gap or screening isn't converged. Each relaxed cell was searched for lower electronic states. A strained one starts from the unstrained structure and magnetic order, so another form may come lower under strain. Dipoles come from the stress less the perfect supercell's, averaged over the defect's own symmetry.", "known_error": "Against measurements, and as a share of their mean size, HSE06 missed the volumes of 12 dopants in Si, Ge, GaAs and diamond by 20% on average, the pressure shifts of 16 levels in Si, Ge, GaAs and InP by 19%, and the traceless dipoles of 6 defects in Si and diamond by 26%, with every clear sign right. Most of those levels' shifts are largely the band's own. No other host was checked, and so no oxide or nitride.", "definitions": "Strain and stress are positive in tension. The conventional cell's a lies along x and its b in the plane of x and y, and tensors are listed as xx, yy, zz, yz, xz and xy. The elastic dipole is minus the formation energy's slope in the strain, with the atoms' chemical potentials fixed. The relaxation volume is that energy's slope in the pressure, where 1 Å³ is 6.24 meV/GPa. It's the crystal's change of volume at a fixed number of sites. An atom's listed neighbours are only its nearest, and may leave out bonds that are over about a tenth longer. Under biaxial strain the crystal is a film on the named plane with a free face, and under uniaxial stress a bar along the named direction with free sides, both by linear elasticity.", "notes": [], "host_crystal": {"space_group": "Fd-3m", "a_b_c_Å": {"HSE06": [5.439, 5.439, 5.439], "DD-r²SCAN": [5.438, 5.438, 5.438], "r²SCAN": [5.444, 5.444, 5.444]}, "volume_per_atom_Å3": {"HSE06": 20.11, "DD-r²SCAN": 20.1, "r²SCAN": 20.17}, "bulk_modulus_GPa": {"HSE06": 98, "DD-r²SCAN": 99, "r²SCAN": 97}, "elastic_constants_in_HSE06_GPa": {"C11": 169, "C12": 63, "C44": 81}, "band_gap_eV": {"HSE06": 1.14, "DD-r²SCAN": 1.13, "r²SCAN": 0.77}, "gap_under_pressure_meV_per_GPa": {"HSE06": -17.8, "DD-r²SCAN": -17.0, "r²SCAN": -17.7, "G₀W₀": -15.4}}, "states": [{"charge": 0, "net_spin_μB": 0, "structure_in_HSE06": {"point_group_within_0.04_Å": "-43m", "in_words": "One Pd lies between the sites, with 4 Si at 2.46 Å and 6 Si at 2.74 Å.", "nearest_atoms_Å": ["Pd 0.00 0.00 0.00", "Si 1.42 -1.42 -1.42", "Si -1.42 -1.42 1.42", "Si -1.42 1.42 -1.42", "Si 1.42 1.42 1.42", "Si 2.74 0.00 0.00", "Si 0.00 0.00 2.74", "Si 0.00 -2.74 0.00", "Si 0.00 2.74 0.00", "Si 0.00 0.00 -2.74", "Si -2.74 0.00 0.00"]}, "Bader_charges_and_volumes_in_HSE06": "Pd -0.47 e and 17.4 Å³", "elastic_dipole_eV": {"HSE06": [4.9, 4.9, 4.9, 0.0, 0.0, 0.0], "DD-r²SCAN": [4.8, 4.8, 4.8, 0.0, 0.0, 0.0], "r²SCAN": [4.7, 4.7, 4.7, 0.0, 0.0, 0.0]}, "relaxation_volume_Å3": {"HSE06": 8.0, "DD-r²SCAN": 7.7, "r²SCAN": 7.8}, "slopes_of_the_formation_energy": {"meV_per_%_of_biaxial_strain": {"(0 0 1)": {"HSE06": -62, "DD-r²SCAN": -60, "r²SCAN": -59}}, "meV_per_%_of_strain_under_uniaxial_stress": {"[1 1 0]": {"HSE06": -29, "DD-r²SCAN": -28, "r²SCAN": -28}}}}], "agreement_of_the_methods": "Each of the defect's volumes and slopes has 3 methods. Of the 3 that aren't close to zero, they agree on every sign, and their range is a median 4% of the largest size. With r²SCAN in VASP at 600 eV, on the same lattice, elastic constants and k-points, the relaxation volume of the charge 0 is 7.7 Å³ against 7.8, which differs by 0% of the host's volume per atom. Its dipole's components change by up to 0.0 eV and its principal values by 0.0, of at most 4.7.", "series_in_HSE06": {"hydrostatic_pressure": {"volume_change_%": [-1.5, 0.0, 1.5], "pressure_GPa": [1.52, 0.0, -1.42], "band_gap_eV": [1.109, 1.136, 1.162], "charge_0": {"change_in_formation_energy_meV": [76, 0, -71], "mean_distance_from_Pd_to_its_10_nearest_Si_Å": [2.618, 2.629, 2.64]}}, "biaxial_strain_on_(0 0 1)": {"strain_%": [-2.0, -1.0, 0.0, 1.0, 2.0], "stress_GPa": [-3.92, -1.9, 0.0, 1.8, 3.49], "volume_change_per_unit_strain": 1.26, "band_gap_eV": [0.89, 1.015, 1.136, 0.965, 0.799], "charge_0": {"change_in_formation_energy_meV": [120, 61, 0, -62, -127], "mean_distance_from_Pd_to_its_10_nearest_Si_Å": [2.61, 2.62, 2.629, 2.638, 2.648]}}, "uniaxial_stress_along_[1 1 0]": {"strain_%": [-1.0, 0.0, 1.0], "stress_GPa": [-1.76, 0.0, 1.7], "volume_change_per_unit_strain": 0.59, "band_gap_eV": [1.027, 1.136, 1.048], "charge_0": {"change_in_formation_energy_meV": [25, 0, -32], "mean_distance_from_Pd_to_its_10_nearest_Si_Å": [2.626, 2.629, 2.635]}}}, "run_times": ["HSE06 relaxation and search for lower states of the perfect supercell, in our DFT code (256 atoms): 30 s on one H200.", "HSE06 relaxation and search for lower states, in our DFT code (257 atoms): 41 s on one H200.", "HSE06 relaxations and searches for lower states under strain of the perfect supercell, in our DFT code, 2 runs (256 atoms): 59 to 105 s each on one H100.", "HSE06 relaxations and searches for lower states under strain of the perfect supercell, in our DFT code (256 atoms): 61 s on one H200.", "HSE06 relaxations and searches for lower states under strain, in our DFT code (257 atoms): 282 s on one H200.", "DD-r²SCAN relaxation and search for lower states of the perfect supercell, in our DFT code (256 atoms): 47 s on one H200.", "DD-r²SCAN relaxation and search for lower states, in our DFT code (257 atoms): 63 s on one H200.", "r²SCAN relaxation and search for lower states of the perfect supercell, in our DFT code (256 atoms): 158 s on 16 vCPUs (AMD EPYC).", "r²SCAN relaxation and search for lower states, in our DFT code (257 atoms): 308 s on 16 vCPUs (Intel Xeon)."]}